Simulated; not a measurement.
{"material": "amorphous Ge₃₄Sb₁₉As₇Se₄₀", "family": "chalcogenide glasses", "design": {"Ge": 34, "As": 7, "Sb": 19, "Si": 0, "Ga": 0, "chalcogens": {"Se": 100}}, "nominal_atomic_percent": {"Ge": 34, "Sb": 19, "As": 7, "Se": 40.0}, "method": "One small cell of this glass, which a learned potential quenched from the melt. r²SCAN-D3 in the DFT code relaxed the atoms without spin, in a cell whose volume the potential had set, and HSE06 was run on the result. A gap lies between a cell's highest filled and lowest empty levels at Γ. The gap without tail states leaves about four orbitals per hundred atoms out of each band. The formation energy is from the elements' crystals, with no correction. The quench is many orders of magnitude faster than any real melt's, and the glass has no hydrogen or pores, so a deposited film may be denser or lighter. This composition may crystallise or unmix when it is really melted. In tests r²SCAN-D3 lowered the potential's resting cells by 20 to 75 meV/atom, so the potential's structures are approximate.", "check_against_measurements": "None of these values has been checked against measurements.", "atoms_in_the_cell": {"As": 6, "Ge": 28, "Sb": 16, "Se": 33}, "shows_crystalline_order": false, "formation_energy_ev_per_atom": -0.049, "r2scan_gap_ev": 0.697, "r2scan_gap_without_tail_states_ev": 1.09, "hse06_gap_ev": 0.968, "hse06_gap_without_tail_states_ev": 1.387, "relaxation": {"converged": true, "steps": 20, "energy_change_ev": -3.74, "largest_force_left_ev_per_angstrom": 0.046}, "structure_from_the_learned_potential": {"cubic_cell_side_angstrom": 13.292, "positions_angstrom": {"As": [[6.092, 7.097, 12.347], [10.416, 0.038, 6.971], [6.009, 9.474, 2.095], [0.68, 1.421, 7.026], [0.39, 2.427, 10.98], [13.092, 3.154, 8.567]], "Ge": [[10.796, 6.231, 4.762], [0.702, 4.549, 12.31], [1.044, 6.887, 7.058], [6.695, 1.71, 6.166], [4.253, 3.193, 11.364], [7.499, 8.763, 0.227], [9.976, 3.404, 1.772], [6.074, 12.101, 12.316], [0.12, 5.074, 1.489], [4.664, 7.019, 7.307], [4.635, 7.604, 1.041], [4.742, 12.596, 3.471], [5.404, 8.806, 10.526], [4.967, 11.507, 1.186], [12.44, 0.357, 1.279], [7.256, 9.294, 8.897], [1.61, 10.843, 2.948], [12.672, 12.758, 7.778], [8.018, 3.531, 5.012], [11.932, 11.04, 4.55], [5.772, 11.335, 6.918], [11.741, 1.528, 12.322], [7.16, 6.233, 3.094], [12.922, 8.841, 7.812], [4.25, 2.105, 6.068], [9.514, 8.244, 9.054], [7.281, 4.756, 11.484], [11.577, 1.674, 5.445]], "Sb": [[6.899, 1.334, 8.998], [7.602, 1.029, 11.963], [0.074, 9.551, 10.386], [3.118, 0.693, 8.108], [2.686, 0.99, 11.252], [2.441, 10.902, 0.416], [10.817, 6.518, 11.764], [10.42, 1.048, 2.959], [1.455, 6.869, 3.135], [3.286, 11.118, 8.196], [10.207, 13.193, 10.851], [8.998, 12.385, 1.298], [3.043, 3.02, 1.812], [2.025, 4.729, 8.465], [9.815, 1.875, 8.818], [8.582, 10.183, 3.186]], "Se": [[3.46, 10.842, 4.495], [3.059, 5.047, 12.312], [13.198, 9.165, 3.246], [9.579, 5.903, 9.537], [2.629, 0.713, 0.602], [13.229, 6.26, 10.795], [10.317, 3.843, 5.816], [7.925, 10.536, 11.985], [0.339, 10.858, 6.543], [2.847, 7.954, 5.902], [6.435, 8.924, 6.614], [2.436, 8.188, 0.377], [6.78, 12.784, 4.941], [11.077, 5.507, 2.213], [10.794, 9.172, 10.985], [4.655, 5.906, 2.672], [0.545, 3.013, 2.601], [10.231, 3.401, 12.682], [3.111, 4.172, 6.128], [13.25, 5.755, 5.174], [5.943, 3.088, 13.077], [7.12, 5.672, 5.499], [3.392, 1.307, 3.93], [9.487, 8.428, 1.474], [7.681, 3.689, 2.533], [0.268, 12.736, 3.61], [5.72, 4.015, 9.588], [11.348, 11.572, 0.536], [4.378, 11.108, 10.764], [13.038, 12.226, 10.082], [7.531, 11.737, 8.568], [10.658, 8.723, 7.012], [3.553, 7.834, 9.4]]}}, "structure_relaxed_by_dft": {"cubic_cell_side_angstrom": 13.292, "positions_angstrom": {"As": [[6.101, 7.304, 12.61], [10.763, 0.034, 6.704], [5.913, 9.669, 2.325], [1.123, 0.997, 7.061], [0.289, 2.335, 10.707], [13.287, 2.792, 8.27]], "Ge": [[10.397, 6.122, 4.746], [0.167, 4.3, 12.468], [1.148, 6.681, 7.137], [6.851, 1.508, 5.874], [4.041, 3.433, 11.531], [7.5, 8.949, 0.603], [10.117, 3.316, 1.571], [6.186, 12.202, 12.352], [13.067, 5.669, 1.475], [4.787, 7.03, 7.555], [4.587, 7.886, 1.203], [4.628, 12.734, 3.328], [5.506, 8.739, 10.638], [4.887, 11.57, 1.158], [12.797, 0.15, 0.841], [7.397, 9.483, 9.084], [1.577, 10.987, 3.118], [12.907, 12.512, 7.791], [7.882, 3.585, 4.768], [11.778, 10.708, 4.832], [5.699, 11.388, 6.838], [11.693, 1.194, 12.041], [7.15, 5.897, 2.342], [13.05, 8.621, 7.991], [4.373, 1.895, 5.92], [9.398, 7.937, 9.037], [7.002, 4.786, 11.946], [11.956, 1.912, 5.269]], "Sb": [[7.068, 1.406, 8.828], [7.696, 1.102, 11.737], [13.171, 9.314, 10.579], [3.513, 0.729, 8.209], [2.663, 1.132, 11.189], [2.316, 11.078, 0.519], [10.596, 6.156, 11.709], [11.045, 1.11, 2.688], [1.176, 6.991, 3.422], [3.459, 11.099, 8.41], [9.986, 12.979, 10.612], [9.096, 12.613, 1.524], [3.027, 3.485, 1.652], [2.166, 4.412, 8.392], [9.989, 1.764, 8.634], [9.001, 10.503, 3.493]], "Se": [[3.536, 10.919, 4.583], [2.571, 5.031, 12.696], [13.126, 9.245, 3.063], [9.29, 5.548, 9.583], [2.725, 1.073, 0.528], [12.962, 5.986, 10.672], [10.13, 3.759, 5.671], [7.958, 10.604, 12.232], [0.626, 10.533, 6.75], [2.931, 7.874, 6.115], [6.421, 8.918, 6.887], [2.389, 8.438, 0.457], [6.855, 0.053, 3.901], [10.628, 5.582, 2.19], [10.582, 8.977, 10.952], [4.647, 6.099, 2.77], [0.48, 3.505, 2.416], [10.232, 3.304, 12.407], [3.479, 4.119, 6.153], [13.193, 5.737, 5.281], [5.557, 3.177, 0.03], [7.557, 5.988, 4.816], [3.154, 1.225, 3.886], [9.586, 8.668, 1.795], [7.77, 3.265, 2.292], [0.03, 12.553, 3.971], [5.476, 4.507, 9.997], [11.199, 11.616, 0.338], [4.437, 10.998, 11.03], [13.186, 11.937, 10.14], [7.404, 12.04, 8.583], [10.814, 8.419, 7.143], [3.556, 7.926, 9.591]]}}, "run_times": ["a learned potential's quench at 0.5 K/ps in LAMMPS, 4 melts to a run, 4 runs (400 atoms): 6,627 to 6,942 s each on 4 vCPUs (AMD EPYC).", "a learned potential's quench of 6 small cells in LAMMPS (79 atoms): 236 s on 4 vCPUs (AMD EPYC).", "r²SCAN-D3 relaxation, 6 runs (78 to 83 atoms): 120 to 433 s each on 16 vCPUs (AMD EPYC, Intel Xeon).", "r²SCAN-D3 single point, 6 runs (78 to 83 atoms): 8 to 27 s each on 16 vCPUs (AMD EPYC, Intel Xeon).", "HSE06 single point, 6 runs (78 to 83 atoms): 23 to 103 s each on 16 vCPUs (AMD EPYC, Intel Xeon)."]}